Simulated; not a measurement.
{"formula": "Ca2Pt12Ge7", "space_group": "P-3", "property": "orbital make-up of the electronic states", "method": {"name": "r²SCAN, with Löwdin's projections of the states", "program": "our DFT code", "known_error": "In our tests on 61 crystals, our DFT code and VASP agreed within 0.05 eV on a centre and 1 point on a share nine times in ten, but another choice of orbitals often changes a share by 10 to 60% of itself, and typically moves a centre by 0.1 eV, or by 0.3 for an early metal's d and 0.7 for a metal's p."}, "notes": ["Our DFT code projects the states on free atoms' orbitals, made orthogonal by Löwdin's method, and our own script averages over energy, so counts and shares are approximate.", "A shell's centre is the mean energy of the middle 80% of its filled states, over all its element's atoms, and its marks are the means around their 10% and 90% points. Its count includes its share of the bonds, so a formally empty shell has one too.", "Energies are from the Fermi level, and states are counted down to −12 eV, or −17 for Ge 4s and Ge 4p. A shell may have gaps between its marks, so its centre is a mean and needn't be a level. Weight in a distant band can pull a mark far out, and the centre too.", "Densities of states are of both spins, and are converged to about 5%, except beside narrow peaks and in dips. Those at the Fermi level are averaged over about 0.1 eV, so beside a steep edge they take in its tail.", "The rest of the states lies in shells that aren't named, such as most elements' outer s, or in no orbital, as between the atoms. Most metals' empty p shells aren't projected on, so their neighbours' counts and shares take in part of that weight.", "The empty d shell of Ca is projected on for the shares, and not for the counts.", "The d shell of Ca is wide enough to take in part of the neighbours' states, so its weight at the Fermi level can be too high.", "These states are calculated without spin–orbit coupling, which would split Pt 5d."], "structure": {"cell": {"a": 10.137, "c": 3.96}, "sites": [["Ca", "2d", "1/3", "2/3", 0.2557], ["Pt", "6g", 0.0664, 0.4475, 0.7523], ["Pt", "6g", 0.1115, 0.2594, 0.2647], ["Ge", "1a", 0, 0, 0], ["Ge", "6g", 0.12, 0.7121, 0.7571]], "relaxed_in": "r²SCAN", "starting_structure": "a guess, made by putting other elements into another crystal's structure, and relaxing or resizing it with learned potentials"}, "values": {"filled_shells": {"Pt 5d": {"electrons_per_atom": 9.0, "centre_eV": -3.79, "lower_mark_eV": -6.1, "upper_mark_eV": -1.8}, "Ge 4s": {"electrons_per_atom": 1.5, "centre_eV": -9.8, "lower_mark_eV": -11.5, "upper_mark_eV": -2.7}, "Ge 4p": {"electrons_per_atom": 2.9, "centre_eV": -4.7, "lower_mark_eV": -7.2, "upper_mark_eV": -0.9}}, "states_at_the_fermi_level_per_eV_per_atom": 0.4, "mean_states_per_eV_per_atom_in_ranges_from_the_fermi_level": {"−1.5 to 0 eV": 0.39, "−0.3 to 0 eV": 0.45, "0 to 0.3 eV": 0.25, "0 to 1.5 eV": 0.35}, "shares_at_the_fermi_level_percent": {"Pt 5d": 49, "Ge 4p": 27, "Ca 3d": 9, "Ge 4s": 5, "the rest": 10}, "states_at_the_fermi_level_per_eV_per_atom_of_its_element": {"Ca 3d": 0.39, "Pt 5d": 0.34, "Ge 4s": 0.061, "Ge 4p": 0.32}}, "ground_state": {"method": "r²SCAN", "program": "our DFT code", "energy_above_hull_meV_per_atom": 4, "magnetic_order": "none"}, "notes_on_the_results": {"notes": ["Within 1.5 eV of the Fermi level the density of states, per eV and atom and averaged over about 0.1 eV, is highest (0.49) at the lower end of that range. Within 1.5 eV of the Fermi level it is lowest (0.19) at +0.25 eV."]}, "run_times": {"this_property": ["Our DFT code, r²SCAN single point with density of states, 2 runs (21 atoms, 144 k-points, 1,088-point k-mesh for the density of states): 51 to 55 s each on 16 vCPUs (AMD EPYC).", "Of these, the runs added for the analysis of the shells (methods run: r²SCAN) used 14 vCPU-minutes.", "Of these, the runs added for the analysis of the Fermi level (methods run: r²SCAN) used 15 vCPU-minutes.", "A calculation may also rest on runs that weren't added for it."]}}